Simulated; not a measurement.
{"formula": "AgCrF7", "space_group": "Pnma", "property": "orbital make-up of the electronic states", "method": {"name": "r²SCAN, with Löwdin's projections of the states", "program": "our DFT code", "known_error": "In our tests on 61 crystals, our DFT code and VASP agreed within 0.05 eV on a centre and 1 point on a share nine times in ten, but another choice of orbitals often changes a share by 10 to 60% of itself, and typically moves a centre by 0.1 eV, or by 0.3 for an early metal's d and 0.7 for a metal's p."}, "notes": ["Our DFT code projects the states on free atoms' orbitals, made orthogonal by Löwdin's method, and our own script averages over energy, so counts and shares are approximate.", "A shell's centre is the mean energy of the middle 80% of its filled states, over all its element's atoms, and its marks are the means around their 10% and 90% points. Its count includes its share of the bonds, so a formally empty shell has one too.", "What a shell has below the lowest energy that is counted, as in the 2s bands of N, O and F, is left out, so its count can be short.", "Energies are from the valence-band top, and states are counted down to −12 eV. A shell may have gaps between its marks, so its centre is a mean and needn't be a level. Weight in a distant band can pull a mark far out, and the centre too.", "The shares of the highest filled and the lowest empty state are means over any states that are degenerate with them. Those within 0.3 eV can differ, since a flatter band nearby can outweigh that state.", "The rest of the states lies in shells that aren't named, such as most elements' outer s, or in no orbital, as between the atoms. Most metals' empty p shells aren't projected on, so their neighbours' counts and shares take in part of that weight.", "The remaining notes are on the crystal's structure and ground state.", "r²SCAN can choose the wrong magnetic order, or give one to a crystal that really has none."], "caution": "The crystal's structure or ground state is in some doubt; see the notes after the results.", "values": {"filled_shells": {"Ag 4d": {"electrons_per_atom": 9.3, "centre_eV": -2.0, "lower_mark_eV": -4.6, "upper_mark_eV": -0.6}, "Cr 3d": {"electrons_per_atom": 3.6, "centre_eV": -4.61, "lower_mark_eV": -5.9, "upper_mark_eV": -0.5}, "F 2p": {"electrons_per_atom": 5.5, "centre_eV": -3.28, "lower_mark_eV": -5.3, "upper_mark_eV": -1.5}}, "shares_within_0.3_eV_of_the_valence_band_top_percent": {"F 2p": 42, "Ag 4d": 32, "Cr 3d": 22, "the rest": 4}, "shares_within_0.3_eV_of_the_conduction_band_bottom_percent": {"Cr 3d": 59, "F 2p": 35, "Ag 4d": 1, "the rest": 5}, "shares_of_the_highest_filled_state_percent": {"F 2p": 41, "Cr 3d": 40, "Ag 4d": 15, "the rest": 4}, "shares_of_the_lowest_empty_state_percent": {"Cr 3d": 51, "F 2p": 33, "Ag 4d": 10, "the rest": 5}}, "structure": {"cell": {"a": 7.7, "b": 6.898, "c": 9.876}, "sites": [["Ag", "4c", 0.1489, 0.25, 0.2419], ["Cr", "4c", 0.3062, 0.25, 0.5624], ["F", "4c", 0.1066, 0.25, 0.6357], ["F", "4c", 0.4019, 0.25, 0.1865], ["F", "4c", 0.5144, 0.25, 0.4898], ["F", "8d", 0.1199, 0.5667, 0.1784], ["F", "8d", 0.2418, 0.0711, 0.4425]], "relaxed_in": "r²SCAN", "starting_structure": "a guess, made by putting other elements into another crystal's structure, and relaxing or resizing it with learned potentials"}, "ground_state": {"method": "r²SCAN", "program": "our DFT code", "energy_above_hull_meV_per_atom": 10, "magnetic_order": "antiferromagnetic"}, "notes_on_the_results": {"notes": ["The remaining notes are on the crystal's structure and ground state.", "Without a U, the gap in r²SCAN of a compound with moments on an open d shell can be several times too narrow."]}, "run_times": {"this_property": ["Our DFT code, r²SCAN single point with density of states (36 atoms, 60 k-points, 384-point k-mesh for the density of states, spin-polarised): 3.7 min on 16 vCPUs (AMD EPYC)."]}}